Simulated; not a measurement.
{"formula": "SrNb4O11", "space_group": "P6_322", "property": "orbital make-up of the electronic states", "method": {"name": "r²SCAN, with Löwdin's projections of the states", "program": "our DFT code", "known_error": "In our tests on 61 crystals, our DFT code and VASP agreed within 0.05 eV on a centre and 1 point on a share nine times in ten, but another choice of orbitals often changes a share by 10 to 60% of itself, and typically moves a centre by 0.1 eV, or by 0.3 for an early metal's d and 0.7 for a metal's p."}, "notes": ["Our DFT code projects the states on free atoms' orbitals, made orthogonal by Löwdin's method, and our own script averages over energy, so counts and shares are approximate.", "A shell's centre is the mean energy of the middle 80% of its filled states, over all its element's atoms, and its marks are the means around their 10% and 90% points. Its count includes its share of the bonds, so a formally empty shell has one too.", "What a shell has below the lowest energy that is counted, as in the 2s bands of N, O and F, is left out, so its count can be short.", "Energies are from the valence-band top, and states are counted down to −12 eV. A shell may have gaps between its marks, so its centre is a mean and needn't be a level. Weight in a distant band can pull a mark far out, and the centre too.", "The shares of the highest filled and the lowest empty state are means over any states that are degenerate with them. Those within 0.3 eV can differ, since a flatter band nearby can outweigh that state.", "The rest of the states lies in shells that aren't named, such as most elements' outer s, or in no orbital, as between the atoms. Most metals' empty p shells aren't projected on, so their neighbours' counts and shares take in part of that weight.", "The empty d shell of Sr is projected on for the shares, and not for the counts.", "The d shell of Sr is wide enough to take in part of the neighbours' states, so its weight in the filled states can be too high.", "The remaining notes are on the crystal's structure and ground state.", "In a wide-gap oxide of Ti, V, Nb, Ta, Mo or W, the gap in r²SCAN is typically 0 to 15% below the measured edge of absorption, by our tests."], "values": {"filled_shells": {"Nb 4d": {"electrons_per_atom": 2.4, "centre_eV": -3.63, "lower_mark_eV": -5.1, "upper_mark_eV": -1.6}, "O 2p": {"electrons_per_atom": 4.9, "centre_eV": -2.2, "lower_mark_eV": -4.7, "upper_mark_eV": -0.5}}, "shares_within_0.3_eV_of_the_valence_band_top_percent": {"O 2p": 95, "Nb 4d": 2, "the rest": 2}, "shares_within_0.3_eV_of_the_conduction_band_bottom_percent": {"Nb 4d": 84, "O 2p": 13, "Sr 4d": 1, "the rest": 3}, "shares_of_the_highest_filled_state_percent": {"O 2p": 96, "Nb 4d": 2, "the rest": 2}, "shares_of_the_lowest_empty_state_percent": {"Nb 4d": 87, "O 2p": 11, "the rest": 2}}, "structure": {"cell": {"a": 6.28, "c": 12.35}, "sites": [["Sr", "2c", "1/3", "2/3", 0.25], ["Nb", "2d", "1/3", "2/3", 0.75], ["Nb", "6g", 0.6446, 0, 0], ["O", "4f", "1/3", "2/3", 0.0346], ["O", "6g", 0.2425, 0, 0], ["O", "12i", 0.0626, 0.4367, 0.6538]], "relaxed_in": "r²SCAN", "starting_structure": "a guess, made by putting other elements into another crystal's structure, and relaxing or resizing it with learned potentials"}, "ground_state": {"method": "r²SCAN", "program": "our DFT code", "energy_above_hull_meV_per_atom": 0, "magnetic_order": "none"}, "run_times": {"this_property": ["Our DFT code, r²SCAN single point with density of states, 2 runs (32 atoms, 75 k-points, 500-point k-mesh for the density of states): 49 to 50 s each on 16 vCPUs (AMD EPYC).", "Of these, the runs added for the analysis of the shells (methods run: r²SCAN) used 13 vCPU-minutes.", "Of these, the runs added for the analysis of the band edges (methods run: r²SCAN) used 13 vCPU-minutes.", "A calculation may also rest on runs that weren't added for it."]}}